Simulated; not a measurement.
{"material": "Cmcm CaTi₂O₄(001) on R-3m KNdTe₂(10-14)", "family": "metals on semiconductors and insulators", "design": {"substrate": "KNdTe2", "film": "CaTi2O4", "fit": 1}, "method": "One abrupt interface between two stoichiometric slabs in vacuum, at 0 K, with the film strained to the substrate. Indices are on the axes of each space group's standard setting. Each crystal was relaxed beforehand in r²SCAN+rVV10 in VASP. The learned potential PET-MAD ranked its faces and endings, and with D3 chose the arrangement, and but for magnetic metals and some other magnets set the film's thinning and inner displacements and each slab's far face, which DFT holds as they are. r²SCAN+rVV10 in our DFT code (PAW, 480 eV, dipole correction) relaxed up to 6 Å on each side of the interface, and the same atoms of each slab alone, for up to three pairs of endings. The values are those of the pair with the highest work of separation less the cost of its two cuts, which is the potential's less what the bare slabs gain in DFT. Band edges are those of the unstrained bulk crystals in HSE06, plus any spin–orbit shift from r²SCAN in VASP, lined up by the atoms' potentials in each slab's middle, and followed to the interface along any field there.", "check_against_measurements": {"summary": "The barriers were compared with published measurements on 249 pairs, whatever face was measured and with a pair's two barriers related by its measured gap, and were 0.45 eV off for electrons and 0.53 for holes (root mean square), with the largest misses on wide gaps. Their differences between two substrates under one metal beat predicting none, though for electrons only narrowly without the gaps of over 5 eV, but those between two metals on one substrate didn't: they were 0.44 eV off against 0.38, though 70% of those measured at 0.2 eV or more had the right sign. The works were compared with those of 62 pairs, mostly from liquid drops on ceramics or glass and then raised by 28% (the median by which the solid metals' calculated surface energies exceed their liquids' measured surface tensions), and were 0.76 J/m² too high on average, most of all on nitrides, SiC and diamond, and their differences were worse than predicting none (1.04 against 0.54 J/m²). The dipole is unchecked. Where two metals' barriers were calculated to differ by 0.65 eV or more, the measured difference was typically a third of that, so a ranking of metals is the calculation's, and may not hold in real contacts. The 25 electron barriers that were calculated at 0.6 eV or less, with 1.5 eV or more for holes, were 0.5 eV too low on average. About a fifth of the library was added after this comparison: most of its magnets, ordered alloys and semimetals, every crystal of over 24 atoms, and those with Pr, Nd or a noble gas. Eleven electron barriers with those metals, seven of them Cr's, were then 0.77 eV off, or 0.43 without Cr on BN, which was 2.2 eV too low. Three more were stopped unfinished.", "properties": {"electron barrier": {"bar": "missed, with an error in a change of substrate of 0.63 eV, against a bar of 0.40 and 1.31 for predicting no change", "least_change_taken_as_resolved": "0.65 eV"}, "hole barrier": {"bar": "missed, with an error in a change of substrate of 0.80 eV, against a bar of 0.40 and 1.71 for predicting no change", "least_change_taken_as_resolved": "0.8 eV"}}, "failed": {"a barrier's change between two metals on one substrate": "an error of 0.44 eV, against a bar of 0.40 and 0.38 for predicting no change", "work of separation": "an error in a change of 1.04 J/m², against a bar of 0.45 and 0.54 for predicting no change"}}, "known_limit": "Against measurements of liquid metals on crystals with a gap, this method's works of separation did worse than predicting no change. They are those of ideal, clean faces, and can be many times the measured ones, above all on diamond, SiC and nitrides.", "warnings": ["The 4f electrons of Nd are held in the core, as for a trivalent atom, by pslibrary's PAW files with an added f projector that was set by agreement with VASP.", "In real KNdTe₂, 4f levels can lie inside this gap, which may then be narrower, and neither code has them.", "Nothing tests whether the two crystals would react, or whether this interface could be grown. Other faces, endings or oxygen contents can give very different values."], "caution": "Some of these results are doubtful; see the notes after them.", "substrate": {"formula": "KNdTe2", "space_group": "R-3m", "lattice_lengths_A": [4.596, 4.596, 24.346], "face": "(10-14)", "cells_in_the_ending": 1, "outer_planes_before_relaxing": "KNdTe₂, KNdTe₂ at 3.5 Å", "hse06_gap_eV": 1.59, "r2scan_rvv10_gap_without_spin_orbit_coupling_eV": 1.52, "spin_orbit_coupling_included": true, "bare_ionisation_energy_eV": 4.67, "bare_electron_affinity_eV": 3.08}, "film": {"formula": "CaTi2O4", "space_group": "Cmcm", "lattice_lengths_A": [3.07, 9.7, 10.027], "face": "(001)", "cells_in_the_ending": 1, "outer_planes_before_relaxing": "O, Ti at 0.4 Å, O at 1.1 Å, Ti at 1.7 Å", "note": "The lattice lengths are the unstrained crystal's, and the bare levels the strained film's.", "bare_work_function_eV": 2.86}, "fit": "6 cells of CaTi₂O₄(001) on 2 of KNdTe₂(10-14), with [100] along [1-210], in 89.1 Å² and 182 atoms; the film is strained by +0.0% and −0.2% in the plane and +0.3% along its normal", "values": {"electron_barrier_eV": 0.21, "hole_barrier_eV": 1.38, "work_of_separation_J_per_m2": 1.22, "shortest_distance_across_A": 2.3, "interface_dipole_eV": -0.43}, "standard_errors": {"electron_barrier_eV": 0.21, "hole_barrier_eV": 0.21, "interface_dipole_eV": 0.2, "shortest_distance_across_A": 0.04}, "definitions": {"electron_barrier_eV": "The substrate's conduction edge less the Fermi level.", "hole_barrier_eV": "The Fermi level less the substrate's valence edge.", "work_of_separation_J_per_m2": "The energy to part the interface into two relaxed slabs, with the film still strained.", "shortest_distance_across_A": "The shortest distance between an atom of the substrate and one of the film.", "interface_dipole_eV": "How far joining raises the film's levels against the substrate's, from where a common vacuum level puts them.", "standard_errors": "Rough allowances for tied endings, a field in a slab, charge in r²SCAN's bands or a semimetal's gap on the k-mesh. They aren't statistical, and leave out the method's own error."}, "search": ["the learned potential PET-MAD, with D3's dispersion, relaxed 32 placings of 2 pairs of endings, and has a work of separation of 1.24 J/m² for this one", "KNdTe₂ ends, before relaxing and in one cell of its face, in KNdTe₂, KNdTe₂ at 3.5 Å", "CaTi₂O₄ ends, before relaxing and in one cell of its face, in O, Ti at 0.4 Å, O at 1.1 Å, Ti at 1.7 Å", "the potential has no spin, and was given La in place of Nd"], "other_endings": ["in the same DFT with CaTi₂O₄ ending in CaO, O at 1.4 Å, Ti at 1.9 Å, O at 2.5 Å, which ranks 0.01 J/m² behind: electron barrier 0.10 eV, hole barrier 1.49 eV, dipole −0.44 eV and work of separation 1.22 J/m² (its joined cell's furthest atom, of Nd, moved 0.71 Å; less sure, for charge in r²SCAN's own bands)", "another pair of endings ties with the first, in this ranking or in the potential's alone, so its values could have come first"], "bonding": "shortest distance across 2.30 Å (O–Nd, the film's atom first); contacts within 1.17 times their covalent radii and 0.7 Å of both atoms' shortest: O–Nd 3.4 per nm² at 2.30–2.46 Å, O–K 3.4 per nm² at 2.55–2.79 Å, Ti–Te 4.5 per nm² at 2.89–3.04 Å, Ti–Nd 1.1 per nm² at 3.11 Å, Ti–K 1.1 per nm² at 3.35 Å", "structure": {"cell_A": [[9.191, 0.0, 0.0], [0.0, 9.696, 0.0], [0.0, 0.0, 50.4]], "symbols": "Te K Nd Te Te K Nd Te Te K Nd Te Te K Nd Te Te K Nd Te Te K Nd Te Te K Nd Te Te K Nd Te Te K Nd Te Te K Nd Te Te K Nd Te Te K Nd Te Te K Nd Te Te K Nd Te Ca O O Ti O Ti O Ca O O Ti O Ti O Ca O O Ti O Ti O Ca O O Ti O Ti O Ca O O Ti O Ti O Ca O O Ti O Ti O Ca O O Ti O Ti O Ca O O Ti O Ti O Ca O O Ti O Ti O Ca O O Ti O Ti O Ca O O Ti O Ti O Ca O O Ti O Ti O Ca O O Ti O Ti O Ca O O Ti O Ti O Ca O O Ti O Ti O Ca O O Ti O Ti O Ca O O Ti O Ti O Ca O O Ti O Ti O", "substrate_atoms": 56, "positions_from_the_learned_potential_A": [[2.3, 8.79, 7.16], [4.6, 6.15, 7.33], [4.6, 1.19, 7.57], [2.3, 3.46, 7.49], [4.59, 1.32, 10.7], [2.3, 8.4, 10.71], [2.3, 3.59, 10.72], [9.19, 5.81, 10.85], [2.3, 3.62, 13.98], [4.6, 0.98, 14.12], [4.6, 5.83, 14.12], [2.3, 8.04, 14.26], [4.6, 5.8, 17.31], [2.3, 3.16, 17.45], [2.3, 8.01, 17.45], [0.0, 0.52, 17.59], [2.3, 7.98, 20.64], [4.6, 5.34, 20.78], [4.6, 0.49, 20.78], [2.3, 2.7, 20.92], [4.59, 0.53, 24.06], [2.29, 7.59, 24.07], [2.27, 2.74, 24.14], [9.18, 4.99, 24.44], [2.27, 2.78, 27.51], [9.17, 0.13, 27.3], [9.17, 5.02, 27.78], [2.31, 7.37, 27.53], [6.9, 8.79, 7.16], [0.01, 6.15, 7.33], [0.0, 1.19, 7.57], [6.89, 3.46, 7.49], [9.19, 1.32, 10.7], [6.89, 8.4, 10.71], [6.89, 3.59, 10.72], [4.59, 5.81, 10.85], [6.89, 3.62, 13.98], [9.19, 0.98, 14.12], [9.19, 5.83, 14.12], [6.89, 8.04, 14.26], [9.19, 5.8, 17.31], [6.89, 3.16, 17.45], [6.89, 8.01, 17.45], [4.6, 0.52, 17.59], [6.89, 7.98, 20.64], [9.19, 5.34, 20.78], [9.19, 0.49, 20.78], [6.89, 2.7, 20.92], [9.19, 0.51, 24.0], [6.88, 7.59, 24.07], [6.91, 2.74, 24.14], [4.59, 4.97, 24.24], [6.88, 2.78, 27.51], [4.57, 0.15, 27.51], [4.58, 5.09, 27.42], [6.84, 7.37, 27.52], [1.52, 6.99, 43.23], [1.52, 3.69, 43.24], [9.18, 5.8, 41.98], [1.52, 4.39, 41.53], [7.65, 8.05, 40.83], [9.19, 6.84, 40.2], [1.52, 5.46, 39.8], [9.18, 4.36, 38.36], [9.18, 7.45, 38.37], [1.52, 5.44, 36.92], [9.18, 6.84, 36.5], [7.65, 8.05, 35.85], [1.52, 4.42, 35.2], [9.18, 5.82, 34.78], [1.53, 6.92, 33.36], [1.51, 3.81, 33.37], [9.18, 5.78, 32.03], [1.52, 4.38, 31.46], [7.64, 8.0, 30.99], [9.18, 6.82, 30.45], [1.4, 5.45, 29.84], [3.06, 2.14, 43.23], [3.05, 8.54, 43.24], [1.52, 0.95, 41.98], [3.05, 9.24, 41.53], [9.18, 3.2, 40.83], [1.53, 1.99, 40.2], [3.06, 0.61, 39.8], [1.52, 9.21, 38.36], [1.52, 2.6, 38.37], [3.05, 0.59, 36.92], [1.52, 2.0, 36.5], [9.18, 3.21, 35.85], [3.05, 9.27, 35.2], [1.52, 0.97, 34.78], [3.05, 2.07, 33.36], [3.06, 8.66, 33.37], [1.53, 0.95, 31.95], [3.05, 9.23, 31.43], [9.18, 3.12, 30.9], [1.55, 1.9, 30.28], [3.1, 0.65, 29.86], [4.59, 6.99, 43.23], [4.59, 3.69, 43.24], [3.05, 5.8, 41.98], [4.59, 4.39, 41.53], [1.52, 8.05, 40.83], [3.06, 6.84, 40.2], [4.59, 5.46, 39.8], [3.05, 4.36, 38.36], [3.05, 7.45, 38.37], [4.59, 5.44, 36.92], [3.06, 6.84, 36.5], [1.52, 8.05, 35.85], [4.58, 4.42, 35.2], [3.05, 5.82, 34.78], [4.58, 6.9, 33.32], [4.58, 3.83, 33.36], [3.04, 5.78, 31.92], [4.58, 4.4, 31.46], [1.53, 8.0, 30.99], [3.01, 6.78, 30.24], [4.58, 5.48, 29.74], [6.12, 2.14, 43.23], [6.12, 8.54, 43.24], [4.59, 0.95, 41.98], [6.12, 9.24, 41.53], [3.06, 3.2, 40.83], [4.59, 1.99, 40.2], [6.12, 0.61, 39.8], [4.59, 9.21, 38.36], [4.59, 2.6, 38.37], [6.12, 0.59, 36.92], [4.59, 2.0, 36.5], [3.05, 3.21, 35.85], [6.11, 9.27, 35.2], [4.58, 0.97, 34.78], [6.12, 2.07, 33.36], [6.1, 8.66, 33.37], [4.58, 0.94, 32.01], [6.11, 9.23, 31.43], [3.05, 3.13, 30.98], [4.59, 1.91, 30.42], [6.07, 0.65, 29.86], [7.65, 6.99, 43.23], [7.65, 3.69, 43.24], [6.12, 5.8, 41.98], [7.65, 4.39, 41.53], [4.59, 8.05, 40.83], [6.12, 6.84, 40.2], [7.65, 5.46, 39.8], [6.12, 4.36, 38.36], [6.12, 7.45, 38.37], [7.65, 5.44, 36.92], [6.12, 6.84, 36.5], [4.58, 8.05, 35.85], [7.64, 4.42, 35.2], [6.11, 5.82, 34.78], [7.64, 6.92, 33.36], [7.65, 3.81, 33.37], [6.12, 5.77, 31.92], [7.64, 4.38, 31.45], [4.58, 7.96, 30.86], [6.17, 6.78, 30.24], [7.77, 5.45, 29.84], [9.18, 2.14, 43.23], [9.18, 8.54, 43.24], [7.65, 0.95, 41.98], [9.18, 9.24, 41.53], [6.12, 3.2, 40.83], [7.65, 1.99, 40.2], [9.18, 0.61, 39.8], [7.65, 9.21, 38.36], [7.65, 2.6, 38.37], [9.18, 0.59, 36.92], [7.65, 2.0, 36.5], [6.12, 3.21, 35.85], [9.18, 9.27, 35.2], [7.65, 0.97, 34.78], [9.18, 2.06, 33.34], [9.18, 8.68, 33.37], [7.64, 0.94, 31.95], [9.18, 9.27, 31.46], [6.12, 3.13, 30.98], [7.62, 1.89, 30.27], [9.18, 0.69, 29.82]], "relaxed_positions_A": [[2.3, 8.79, 7.16], [4.6, 6.15, 7.33], [4.6, 1.19, 7.57], [2.3, 3.46, 7.49], [4.59, 1.32, 10.7], [2.3, 8.4, 10.71], [2.3, 3.59, 10.72], [9.19, 5.81, 10.85], [2.3, 3.62, 13.98], [4.6, 0.98, 14.12], [4.6, 5.83, 14.12], [2.3, 8.04, 14.26], [4.6, 5.8, 17.31], [2.3, 3.16, 17.45], [2.3, 8.01, 17.45], [0.0, 0.52, 17.59], [2.3, 7.98, 20.64], [4.6, 5.34, 20.78], [4.6, 0.49, 20.78], [2.3, 2.7, 20.92], [4.59, 0.55, 23.99], [2.29, 7.57, 24.07], [2.27, 2.75, 24.13], [9.18, 4.93, 24.42], [2.29, 2.83, 27.44], [9.18, 0.14, 27.27], [9.18, 5.03, 27.81], [2.31, 7.35, 27.46], [6.9, 8.79, 7.16], [0.01, 6.15, 7.33], [0.0, 1.19, 7.57], [6.89, 3.46, 7.49], [9.19, 1.32, 10.7], [6.89, 8.4, 10.71], [6.89, 3.59, 10.72], [4.59, 5.81, 10.85], [6.89, 3.62, 13.98], [9.19, 0.98, 14.12], [9.19, 5.83, 14.12], [6.89, 8.04, 14.26], [9.19, 5.8, 17.31], [6.89, 3.16, 17.45], [6.89, 8.01, 17.45], [4.6, 0.52, 17.59], [6.89, 7.98, 20.64], [9.19, 5.34, 20.78], [9.19, 0.49, 20.78], [6.89, 2.7, 20.92], [9.19, 0.53, 23.94], [6.89, 7.57, 24.07], [6.91, 2.75, 24.13], [4.59, 4.92, 24.21], [6.88, 2.83, 27.44], [4.58, 0.14, 27.5], [4.58, 5.11, 27.41], [6.86, 7.35, 27.46], [1.53, 6.96, 43.19], [1.53, 3.66, 43.2], [9.18, 5.77, 41.94], [1.53, 4.36, 41.49], [7.65, 8.02, 40.8], [9.19, 6.8, 40.16], [1.53, 5.43, 39.76], [9.18, 4.33, 38.33], [9.18, 7.42, 38.33], [1.53, 5.41, 36.89], [9.19, 6.81, 36.46], [7.65, 8.02, 35.81], [1.52, 4.39, 35.17], [9.18, 5.79, 34.74], [1.53, 6.88, 33.31], [1.51, 3.77, 33.33], [9.18, 5.74, 31.96], [1.49, 4.35, 31.42], [7.64, 7.97, 30.96], [9.18, 6.82, 30.36], [1.4, 5.43, 29.78], [3.06, 2.11, 43.19], [3.06, 8.51, 43.2], [1.52, 0.92, 41.94], [3.06, 9.21, 41.49], [9.19, 3.17, 40.8], [1.53, 1.96, 40.16], [3.06, 0.58, 39.76], [1.53, 9.18, 38.33], [1.53, 2.57, 38.33], [3.06, 0.56, 36.89], [1.53, 1.97, 36.46], [9.18, 3.17, 35.81], [3.05, 9.24, 35.17], [1.52, 0.94, 34.74], [3.05, 2.04, 33.32], [3.07, 8.62, 33.33], [1.53, 0.9, 31.91], [3.07, 9.2, 31.4], [9.18, 3.08, 30.86], [1.56, 1.86, 30.23], [3.1, 0.63, 29.81], [4.59, 6.96, 43.19], [4.59, 3.66, 43.2], [3.06, 5.77, 41.94], [4.59, 4.36, 41.49], [1.53, 8.02, 40.8], [3.06, 6.8, 40.16], [4.59, 5.43, 39.76], [3.06, 4.33, 38.33], [3.06, 7.42, 38.33], [4.59, 5.41, 36.89], [3.06, 6.81, 36.46], [1.52, 8.02, 35.81], [4.58, 4.39, 35.17], [3.05, 5.79, 34.74], [4.59, 6.85, 33.27], [4.59, 3.8, 33.32], [3.03, 5.74, 31.86], [4.58, 4.34, 31.41], [1.53, 7.97, 30.97], [3.0, 6.76, 30.2], [4.58, 5.47, 29.69], [6.12, 2.11, 43.19], [6.12, 8.51, 43.2], [4.59, 0.92, 41.94], [6.12, 9.21, 41.49], [3.06, 3.17, 40.8], [4.59, 1.96, 40.16], [6.12, 0.58, 39.76], [4.59, 9.18, 38.33], [4.59, 2.57, 38.33], [6.12, 0.56, 36.89], [4.59, 1.97, 36.46], [3.06, 3.17, 35.81], [6.12, 9.24, 35.17], [4.59, 0.94, 34.74], [6.12, 2.04, 33.32], [6.1, 8.62, 33.33], [4.58, 0.9, 31.96], [6.1, 9.2, 31.4], [3.03, 3.1, 30.96], [4.58, 1.91, 30.35], [6.07, 0.63, 29.81], [7.65, 6.96, 43.19], [7.65, 3.66, 43.2], [6.12, 5.77, 41.94], [7.65, 4.36, 41.49], [4.59, 8.02, 40.8], [6.12, 6.8, 40.16], [7.65, 5.43, 39.76], [6.12, 4.33, 38.33], [6.12, 7.42, 38.33], [7.65, 5.41, 36.89], [6.12, 6.81, 36.46], [4.59, 8.02, 35.81], [7.65, 4.39, 35.17], [6.12, 5.79, 34.74], [7.64, 6.88, 33.31], [7.66, 3.77, 33.33], [6.14, 5.74, 31.86], [7.68, 4.35, 31.42], [4.58, 7.93, 30.83], [6.17, 6.76, 30.2], [7.77, 5.43, 29.78], [9.19, 2.11, 43.19], [9.18, 8.51, 43.2], [7.65, 0.92, 41.94], [9.19, 9.21, 41.49], [6.12, 3.17, 40.8], [7.66, 1.96, 40.16], [9.19, 0.58, 39.76], [7.65, 9.18, 38.33], [7.65, 2.57, 38.33], [9.18, 0.56, 36.89], [7.65, 1.97, 36.46], [6.12, 3.17, 35.81], [9.18, 9.24, 35.17], [7.65, 0.94, 34.74], [9.18, 2.02, 33.31], [9.18, 8.64, 33.34], [7.64, 0.9, 31.91], [9.18, 9.23, 31.43], [6.14, 3.1, 30.96], [7.61, 1.86, 30.23], [9.18, 0.67, 29.77]], "largest_force_eV_per_A": 0.047}, "notes_on_the_results": {"warnings": ["The Fermi level has reached r²SCAN's own conduction band, whose carriers hold it back, so the barriers are less sure. The edges are read just behind the relaxed atoms."]}, "run_times": ["structure search with the learned potential PET-MAD and D3 (182 atoms): 262 s on 16 vCPUs (AMD EPYC).", "r²SCAN+rVV10 potentials and edges of a bulk crystal in our DFT code (4 atoms): 5 s on 16 vCPUs (AMD EPYC).", "HSE06 band edges of a bulk crystal in our DFT code (4 atoms): 37 s on 16 vCPUs (AMD EPYC).", "r²SCAN+rVV10 relaxation of a slab in our DFT code, 2 runs (56 to 182 atoms): 135 to 1,215 s each on 16 vCPUs (AMD EPYC, Intel Xeon).", "r²SCAN+rVV10 single point of a slab in our DFT code (182 atoms): 469 s on 60 vCPUs (AMD EPYC).", "r²SCAN+rVV10 single point of a slab in our DFT code (56 atoms): 127 s on 16 vCPUs (Intel Xeon).", "r²SCAN+rVV10 relaxation of a slab in our DFT code, 3 runs (126 to 182 atoms): 425 to 3,971 s each on 16 vCPUs (AMD EPYC, Intel Xeon).", "r²SCAN+rVV10 single point of a slab in our DFT code, 2 runs (126 atoms): 293 to 447 s each on 16 vCPUs (AMD EPYC).", "r²SCAN+rVV10 single point of a slab in our DFT code (182 atoms): 1,221 s on 60 vCPUs (AMD EPYC)."]}